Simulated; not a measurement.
{"material": "P6₃/m Si₃N₄(10-10) on Pnma Bi₂S₃(100)", "family": "junctions of semiconductors and insulators", "design": {"substrate": "Bi2S3", "film": "Si3N4", "fit": 1}, "method": "One abrupt interface between two stoichiometric slabs in vacuum, at 0 K, with the film strained to the substrate. Indices are on the axes of each space group's standard setting. Each crystal was relaxed beforehand in r²SCAN+rVV10 in VASP. The learned potential PET-MAD ranked its faces and endings, and with D3 chose the arrangement, and but for magnetic metals and some other magnets set the film's thinning and inner displacements and each slab's far face, which DFT holds as they are. r²SCAN+rVV10 in our DFT code (PAW, 480 eV, dipole correction) relaxed up to 6 Å on each side of the interface, and the same atoms of each slab alone, for up to three pairs of endings. The values are those of the pair with the highest work of separation less the cost of its two cuts, which is the potential's. Band edges are those of the unstrained bulk crystals in HSE06, plus any spin–orbit shift, lined up by the atoms' potentials in each slab's middle, and followed to the interface along any field there. The spin–orbit shifts of Bi₂S₃ are HSE06's own, on that build. They're how far the whole zone's edges move, against the mean potential, when the coupling is turned on.", "check_against_measurements": {"summary": "The valence offsets were compared with published measurements on 103 pairs, whatever face was measured, and the conduction offsets on 40, many of them derived from measured gaps. They were 0.91 and 0.93 eV off (root mean square). Half of the valence offsets were within 0.38 eV, but 19 missed by over 1 eV, and the worst by 3.9 eV. Sorted afterwards, those with a face that is said to be made neutral by a partly filled plane, or with a warning of a field, did no better than predicting no change, and those with a gap of over 6 eV were about 1.2 eV off. The work and the dipole are unchecked. About a fifth of the library was added after this comparison: most of its magnets, ordered alloys and semimetals, every crystal of over 24 atoms, and those with Pr, Nd or a noble gas.", "properties": {"valence offset": {"bar": "missed, with a mean error in a change of 0.92 eV, against a bar of 0.35 and 1.76 for predicting no change", "least_change_taken_as_resolved": "0.95 eV"}, "conduction offset": {"bar": "missed, with a mean error in a change of 0.70 eV, against a bar of 0.35 and 1.42 for predicting no change", "least_change_taken_as_resolved": "0.95 eV"}}}, "warnings": ["Nothing tests how far the two crystals would react in time, or whether this interface could be grown. Other faces, endings or oxygen contents can give very different values."], "caution": "Some of these results are doubtful; see the notes after them.", "substrate": {"formula": "Bi2S3", "space_group": "Pnma", "lattice_lengths_A": [11.379, 3.986, 11.102], "face": "(100)", "cells_in_the_ending": 1, "outer_planes_before_relaxing": "S, Bi at 0.6 Å, S at 1.0 Å, S at 1.9 Å", "on_the_relaxed_bare_face": "each element's outermost atom lies at a depth of 0.0 Å for S and 0.8 Å for Bi", "hse06_gap_eV": 1.47, "r2scan_rvv10_gap_without_spin_orbit_coupling_eV": 1.64, "spin_orbit_coupling_included": true, "bare_ionisation_energy_eV": 6.13, "bare_electron_affinity_eV": 4.66}, "film": {"formula": "Si3N4", "space_group": "P6_3/m", "lattice_lengths_A": [7.597, 7.597, 2.903], "face": "(10-10)", "cells_in_the_ending": 1, "outer_planes_before_relaxing": "Si, N₃ at 0.6 Å, Si at 1.1 Å, Si at 1.5 Å", "on_the_relaxed_bare_face": "each element's outermost atom lies at a depth of 0.0 Å for N and 0.5 Å for Si", "note": "The lattice lengths are the unstrained crystal's, and the bare levels the strained film's.", "hse06_gap_eV": 5.78, "r2scan_rvv10_gap_without_spin_orbit_coupling_eV": 4.97, "spin_orbit_coupling_included": false, "bare_ionisation_energy_eV": 8.31, "bare_electron_affinity_eV": 2.53}, "fit": "4 cells of Si₃N₄(10-10) on 2 of Bi₂S₃(100), with [1-21-3] along [010], in 88.5 Å² and 248 atoms; the film is strained by +2.4% and −2.0% in the plane and +0.2% along its normal", "values": {"valence_offset_eV": -0.3, "conduction_offset_eV": 4.02, "work_of_separation_J_per_m2": 0.91, "shortest_distance_across_A": 1.69, "interface_dipole_eV": 1.88, "alignment": "straddling (type I), with the lower conduction edge in Bi₂S₃ and the higher valence edge in Bi₂S₃"}, "standard_errors": {}, "definitions": {"valence_offset_eV": "The film's valence edge less the substrate's.", "conduction_offset_eV": "The film's conduction edge less the substrate's.", "work_of_separation_J_per_m2": "The energy to part the interface into two relaxed slabs, with the film still strained.", "shortest_distance_across_A": "The shortest distance between an atom of the substrate and one of the film.", "interface_dipole_eV": "How far joining raises the film's levels against the substrate's, from where a common vacuum level puts them."}, "search": ["the learned potential PET-MAD, with D3's dispersion, relaxed 32 placings, and has a work of separation of 0.90 J/m² for this one", "Bi₂S₃ ends, before relaxing and in one cell of its face, in S, Bi at 0.6 Å, S at 1.0 Å, S at 1.9 Å", "Si₃N₄ ends, before relaxing and in one cell of its face, in Si, N₃ at 0.6 Å, Si at 1.1 Å, Si at 1.5 Å"], "other_endings": [], "bonding": "shortest distance across 1.69 Å (N–S, the film's atom first); contacts within 1.17 times their covalent radii and 0.7 Å of both atoms' shortest: N–S 1.1 per nm² at 1.69 Å, Si–S 2.3 per nm² at 2.14–2.18 Å, N–Bi 1.1 per nm² at 2.21 Å, Si–Bi 1.1 per nm² at 2.71 Å", "structure": {"cell_A": [[-7.972, 0.0, 0.0], [-3.986, -11.102, 0.0], [0.0, 0.0, 56.0]], "symbols": "S Bi S S Bi Bi S S Bi S S Bi S S Bi Bi S S Bi S S Bi S S Bi Bi S S Bi S S Bi S S Bi Bi S S Bi S S Bi S S Bi Bi S S Bi S S Bi S S Bi Bi S S Bi S S Bi S S Bi Bi S S Bi S S Bi S S Bi Bi S S Bi S Si N N N Si Si N N Si Si N N N Si Si N N N Si Si N N Si Si N N N Si Si N N N Si Si N N Si Si N N N Si Si N N N Si Si N N Si Si N N N Si Si N N N Si Si N N Si Si N N N Si Si N N N Si Si N N Si Si N N N Si Si N N N Si Si N N Si Si N N N Si Si N N N Si Si N N Si Si N N N Si Si N N N Si Si N N Si Si N N N Si Si N N N Si Si N N Si Si N N N Si Si N N N Si Si N N Si Si N N N Si Si N N N Si Si N N Si Si N N N Si", "substrate_atoms": 80, "positions_from_the_learned_potential_A": [[-6.98, -8.99, 7.06], [-4.99, -10.62, 7.82], [-4.99, -6.05, 8.02], [-6.98, -1.44, 9.04], [-6.99, -7.26, 9.23], [-4.99, -3.55, 9.81], [-4.99, -9.64, 10.16], [-6.98, -4.91, 10.99], [-6.98, -0.29, 11.39], [-4.99, -2.1, 12.04], [-6.98, -7.69, 12.85], [-4.98, -5.91, 13.46], [-4.98, -10.47, 13.9], [-6.98, -4.12, 14.73], [-6.98, -9.17, 15.12], [-4.98, -1.94, 15.46], [-4.98, -6.98, 15.85], [-6.98, -0.63, 16.68], [-6.98, -5.19, 17.11], [-4.98, -3.41, 17.73], [-6.98, -8.96, 18.54], [-4.98, -10.74, 19.15], [-4.98, -6.18, 19.59], [-6.98, -1.43, 20.42], [-6.98, -7.49, 20.81], [-4.98, -3.62, 21.14], [-4.98, -9.67, 21.54], [-6.98, -4.92, 22.37], [-6.98, -0.36, 22.8], [-4.98, -2.14, 23.42], [-7.28, -7.56, 24.4], [-5.48, -5.76, 24.85], [-5.3, -10.6, 25.47], [-7.29, -4.19, 26.26], [-7.28, -9.11, 26.62], [-5.11, -1.54, 26.89], [-5.23, -7.01, 27.23], [-6.72, -0.26, 28.62], [-7.63, -5.69, 29.22], [-5.44, -3.58, 28.77], [-10.97, -8.99, 7.06], [-8.98, -10.62, 7.82], [-8.98, -6.05, 8.02], [-3.0, -1.44, 9.04], [-3.0, -7.26, 9.23], [-8.97, -3.55, 9.81], [-8.98, -9.64, 10.16], [-3.0, -4.91, 10.99], [-3.0, -0.29, 11.39], [-1.0, -2.1, 12.04], [-2.99, -7.69, 12.85], [-8.97, -5.91, 13.46], [-8.97, -10.47, 13.9], [-2.99, -4.12, 14.73], [-10.96, -9.17, 15.12], [-1.0, -1.94, 15.46], [-8.97, -6.98, 15.85], [-2.99, -0.63, 16.68], [-2.99, -5.19, 17.11], [-8.97, -3.41, 17.73], [-10.96, -8.96, 18.54], [-8.97, -10.74, 19.15], [-8.97, -6.18, 19.59], [-2.99, -1.43, 20.42], [-2.99, -7.49, 20.81], [-8.97, -3.62, 21.14], [-8.97, -9.67, 21.54], [-2.99, -4.92, 22.37], [-2.99, -0.36, 22.8], [-1.0, -2.14, 23.42], [-3.34, -7.58, 24.22], [-9.23, -5.43, 25.1], [-9.15, -10.37, 25.29], [-2.93, -3.43, 26.09], [-3.31, -8.92, 26.36], [-1.28, -1.7, 27.19], [-9.32, -7.03, 27.41], [-3.26, -0.53, 28.36], [-3.54, -5.4, 28.44], [-9.19, -3.55, 29.64], [-9.94, -9.93, 48.4], [-6.22, -10.01, 48.86], [-4.87, -0.01, 48.94], [-4.51, -7.75, 48.18], [-4.93, -9.47, 48.0], [-7.45, -10.58, 48.0], [-8.49, -9.39, 47.02], [-5.34, -9.61, 46.31], [-5.9, -8.25, 45.43], [-8.65, -9.42, 45.22], [-8.94, -11.1, 44.81], [-4.63, -7.76, 44.39], [-7.22, -8.82, 44.47], [-3.39, -8.87, 43.96], [-6.97, -8.74, 42.75], [-6.18, -0.47, 42.25], [-5.74, -9.86, 42.25], [-8.43, -9.32, 42.03], [-8.7, -10.98, 41.58], [-4.46, -9.34, 41.21], [-4.99, -7.97, 40.27], [-8.86, -11.03, 39.85], [-9.39, -9.66, 38.91], [-5.15, -8.02, 38.54], [-5.42, -9.68, 38.09], [-8.11, -9.14, 37.87], [-3.68, -7.42, 37.87], [-6.88, -10.26, 37.37], [-10.46, -10.13, 36.16], [-6.65, -10.19, 35.62], [-5.23, -0.14, 35.71], [-4.94, -7.91, 35.41], [-5.18, -9.57, 34.93], [-7.96, -10.75, 34.63], [-8.51, -9.4, 33.71], [-5.16, -9.54, 33.12], [-6.17, -8.26, 32.21], [-8.67, -9.45, 31.94], [-5.02, -0.02, 31.49], [-4.76, -7.75, 31.3], [-7.35, -8.79, 31.23], [-3.69, -8.97, 31.8], [-4.96, -1.61, 48.4], [-1.24, -1.69, 48.86], [-3.88, -2.79, 48.94], [-11.49, -10.53, 48.18], [-7.92, -1.15, 48.0], [-2.47, -2.25, 48.0], [-3.51, -1.06, 47.02], [-8.33, -1.29, 46.31], [-4.9, -11.03, 45.43], [-3.67, -1.1, 45.22], [-3.96, -2.77, 44.81], [-11.61, -10.53, 44.39], [-2.23, -0.49, 44.47], [-6.38, -0.54, 43.96], [-1.99, -0.42, 42.75], [-5.19, -3.25, 42.25], [-0.75, -1.53, 42.25], [-3.45, -0.99, 42.03], [-3.72, -2.66, 41.58], [-7.45, -1.01, 41.21], [-4.0, -10.74, 40.27], [-3.87, -2.71, 39.85], [-4.41, -1.33, 38.91], [-4.16, -10.79, 38.54], [-8.4, -1.36, 38.09], [-3.13, -0.81, 37.87], [-10.66, -10.2, 37.87], [-1.9, -1.93, 37.37], [-5.48, -1.8, 36.16], [-1.7, -1.86, 35.66], [-4.24, -2.92, 35.68], [-3.93, -10.7, 35.39], [-8.21, -1.27, 34.97], [-2.98, -2.39, 34.64], [-3.57, -1.05, 33.7], [-8.41, -1.37, 33.26], [-1.08, -0.09, 32.22], [-3.68, -1.09, 31.93], [-4.01, -2.81, 31.57], [-11.67, -10.59, 31.33], [-2.27, -0.59, 31.26], [-6.46, -0.54, 30.76], [-3.96, -4.38, 48.4], [-8.21, -4.46, 48.86], [-2.88, -5.56, 48.94], [-6.5, -2.2, 48.18], [-6.92, -3.92, 48.0], [-9.45, -5.03, 48.0], [-2.51, -3.84, 47.02], [-7.33, -4.06, 46.31], [-7.89, -2.7, 45.43], [-2.67, -3.87, 45.22], [-2.96, -5.55, 44.81], [-6.63, -2.2, 44.39], [-1.24, -3.26, 44.47], [-5.38, -3.32, 43.96], [-8.97, -3.19, 42.75], [-4.19, -6.02, 42.25], [-7.73, -4.31, 42.25], [-2.46, -3.76, 42.03], [-2.72, -5.43, 41.58], [-6.45, -3.79, 41.21], [-6.99, -2.42, 40.27], [-2.88, -5.48, 39.85], [-3.41, -4.11, 38.91], [-7.15, -2.47, 38.54], [-7.41, -4.13, 38.09], [-2.13, -3.59, 37.87], [-5.67, -1.87, 37.87], [-8.87, -4.71, 37.37], [-4.48, -4.58, 36.16], [-8.66, -4.64, 35.67], [-3.24, -5.69, 35.68], [-6.94, -2.37, 35.43], [-7.2, -4.03, 34.99], [-1.96, -5.18, 34.65], [-2.5, -3.79, 33.73], [-7.39, -4.08, 33.26], [-7.96, -2.73, 32.31], [-2.75, -3.89, 32.05], [-3.02, -5.57, 31.69], [-6.71, -2.22, 31.22], [-1.28, -3.37, 31.31], [-5.46, -3.36, 30.89], [-2.96, -7.16, 48.4], [-7.21, -7.24, 48.86], [-9.86, -8.34, 48.94], [-5.51, -4.97, 48.18], [-5.93, -6.7, 48.0], [-8.45, -7.8, 48.0], [-9.49, -6.61, 47.02], [-6.33, -6.84, 46.31], [-6.9, -5.48, 45.43], [-9.65, -6.65, 45.22], [-9.94, -8.32, 44.81], [-5.63, -4.98, 44.39], [-8.21, -6.04, 44.47], [-4.39, -6.1, 43.96], [-7.97, -5.97, 42.75], [-3.19, -8.8, 42.25], [-6.73, -7.08, 42.25], [-9.43, -6.54, 42.03], [-9.7, -8.21, 41.58], [-5.46, -6.57, 41.21], [-5.99, -5.19, 40.27], [-9.85, -8.26, 39.85], [-10.39, -6.88, 38.91], [-6.15, -5.24, 38.54], [-6.41, -6.91, 38.09], [-9.11, -6.37, 37.87], [-4.68, -4.65, 37.87], [-7.88, -7.48, 37.37], [-3.48, -7.36, 36.16], [-7.67, -7.43, 35.67], [-10.23, -8.47, 35.67], [-5.94, -5.15, 35.42], [-6.22, -6.82, 34.98], [-8.93, -7.98, 34.63], [-9.47, -6.58, 33.75], [-6.46, -6.88, 33.28], [-7.04, -5.54, 32.37], [-9.69, -6.67, 32.04], [-10.08, -8.35, 31.72], [-5.75, -5.04, 31.28], [-8.28, -6.04, 31.32], [-4.43, -6.13, 30.9]], "relaxed_positions_A": [[-6.98, -8.99, 7.06], [-4.99, -10.62, 7.82], [-4.99, -6.05, 8.02], [-6.98, -1.44, 9.04], [-6.99, -7.26, 9.23], [-4.99, -3.55, 9.81], [-4.99, -9.64, 10.16], [-6.98, -4.91, 10.99], [-6.98, -0.29, 11.39], [-4.99, -2.1, 12.04], [-6.98, -7.69, 12.85], [-4.98, -5.91, 13.46], [-4.98, -10.47, 13.9], [-6.98, -4.12, 14.73], [-6.98, -9.17, 15.12], [-4.98, -1.94, 15.46], [-4.98, -6.98, 15.85], [-6.98, -0.63, 16.68], [-6.98, -5.19, 17.11], [-4.98, -3.41, 17.73], [-6.98, -8.96, 18.54], [-4.98, -10.74, 19.15], [-4.98, -6.18, 19.59], [-6.98, -1.43, 20.42], [-6.98, -7.49, 20.81], [-4.98, -3.62, 21.14], [-4.98, -9.67, 21.54], [-6.98, -4.92, 22.37], [-6.98, -0.36, 22.8], [-4.98, -2.14, 23.42], [-7.31, -7.57, 24.37], [-5.49, -5.78, 24.87], [-5.29, -10.59, 25.44], [-7.29, -4.19, 26.27], [-7.29, -9.12, 26.6], [-5.1, -1.54, 26.9], [-5.28, -7.03, 27.24], [-6.71, -0.24, 28.63], [-7.65, -5.68, 29.24], [-5.45, -3.57, 28.77], [-10.97, -8.99, 7.06], [-8.98, -10.62, 7.82], [-8.98, -6.05, 8.02], [-3.0, -1.44, 9.04], [-3.0, -7.26, 9.23], [-8.97, -3.55, 9.81], [-8.98, -9.64, 10.16], [-3.0, -4.91, 10.99], [-3.0, -0.29, 11.39], [-1.0, -2.1, 12.04], [-2.99, -7.69, 12.85], [-8.97, -5.91, 13.46], [-8.97, -10.47, 13.9], [-2.99, -4.12, 14.73], [-10.96, -9.17, 15.12], [-1.0, -1.94, 15.46], [-8.97, -6.98, 15.85], [-2.99, -0.63, 16.68], [-2.99, -5.19, 17.11], [-8.97, -3.41, 17.73], [-10.96, -8.96, 18.54], [-8.97, -10.74, 19.15], [-8.97, -6.18, 19.59], [-2.99, -1.43, 20.42], [-2.99, -7.49, 20.81], [-8.97, -3.62, 21.14], [-8.97, -9.67, 21.54], [-2.99, -4.92, 22.37], [-2.99, -0.36, 22.8], [-1.0, -2.14, 23.42], [-3.33, -7.58, 24.24], [-9.24, -5.44, 25.13], [-9.17, -10.37, 25.27], [-2.89, -3.34, 26.04], [-3.32, -8.92, 26.37], [-1.25, -1.67, 27.17], [-9.3, -7.04, 27.42], [-3.24, -0.51, 28.34], [-3.58, -5.39, 28.41], [-9.21, -3.53, 29.64], [-9.94, -9.94, 48.42], [-6.22, -10.02, 48.88], [-4.87, -0.01, 48.96], [-4.51, -7.75, 48.21], [-4.93, -9.47, 48.03], [-7.45, -10.58, 48.02], [-8.49, -9.39, 47.05], [-5.33, -9.62, 46.33], [-5.9, -8.25, 45.45], [-8.65, -9.43, 45.25], [-8.94, -11.1, 44.83], [-4.63, -7.76, 44.41], [-7.21, -8.82, 44.5], [-3.39, -8.87, 43.99], [-6.97, -8.75, 42.77], [-6.18, -0.47, 42.27], [-5.73, -9.86, 42.28], [-8.43, -9.32, 42.05], [-8.7, -10.98, 41.6], [-4.46, -9.34, 41.23], [-4.99, -7.97, 40.29], [-8.85, -11.04, 39.87], [-9.39, -9.66, 38.94], [-5.15, -8.02, 38.57], [-5.41, -9.68, 38.11], [-8.11, -9.14, 37.89], [-3.68, -7.42, 37.9], [-6.88, -10.26, 37.4], [-10.46, -10.13, 36.18], [-6.65, -10.19, 35.64], [-5.23, -0.15, 35.73], [-4.93, -7.92, 35.43], [-5.18, -9.58, 34.95], [-7.96, -10.76, 34.64], [-8.51, -9.4, 33.72], [-5.17, -9.54, 33.14], [-6.17, -8.26, 32.22], [-8.67, -9.45, 31.95], [-5.01, -0.03, 31.51], [-4.76, -7.75, 31.3], [-7.35, -8.79, 31.24], [-3.68, -8.97, 31.8], [-4.95, -1.61, 48.42], [-1.23, -1.69, 48.88], [-3.87, -2.79, 48.96], [-11.48, -10.53, 48.21], [-7.92, -1.15, 48.03], [-2.47, -2.25, 48.02], [-3.51, -1.06, 47.05], [-8.32, -1.29, 46.33], [-4.9, -11.03, 45.45], [-3.66, -1.1, 45.25], [-3.96, -2.77, 44.83], [-11.6, -10.53, 44.41], [-2.23, -0.49, 44.5], [-6.38, -0.55, 43.99], [-1.99, -0.42, 42.77], [-5.18, -3.25, 42.27], [-0.75, -1.54, 42.28], [-3.45, -0.99, 42.05], [-3.71, -2.66, 41.6], [-7.44, -1.02, 41.23], [-3.99, -10.74, 40.29], [-3.87, -2.71, 39.87], [-4.41, -1.33, 38.94], [-4.15, -10.79, 38.57], [-8.4, -1.36, 38.11], [-3.13, -0.82, 37.89], [-10.65, -10.2, 37.9], [-1.89, -1.93, 37.4], [-5.47, -1.81, 36.18], [-1.7, -1.86, 35.69], [-4.24, -2.93, 35.7], [-3.93, -10.7, 35.41], [-8.21, -1.27, 34.99], [-2.98, -2.39, 34.65], [-3.57, -1.06, 33.72], [-8.42, -1.37, 33.28], [-1.08, -0.08, 32.24], [-3.68, -1.09, 31.94], [-4.02, -2.81, 31.59], [-11.67, -10.59, 31.35], [-2.27, -0.61, 31.27], [-6.46, -0.54, 30.78], [-3.96, -4.38, 48.42], [-8.21, -4.46, 48.88], [-2.88, -5.56, 48.96], [-6.5, -2.2, 48.21], [-6.92, -3.92, 48.03], [-9.44, -5.03, 48.02], [-2.51, -3.84, 47.05], [-7.33, -4.07, 46.33], [-7.89, -2.7, 45.45], [-2.67, -3.87, 45.25], [-2.96, -5.55, 44.83], [-6.62, -2.21, 44.41], [-1.23, -3.27, 44.5], [-5.38, -3.32, 43.99], [-8.96, -3.19, 42.77], [-4.19, -6.03, 42.27], [-7.73, -4.31, 42.28], [-2.45, -3.77, 42.05], [-2.72, -5.43, 41.6], [-6.45, -3.79, 41.23], [-6.98, -2.42, 40.29], [-2.87, -5.49, 39.87], [-3.41, -4.11, 38.94], [-7.14, -2.47, 38.57], [-7.4, -4.13, 38.11], [-2.13, -3.59, 37.89], [-5.67, -1.87, 37.9], [-8.87, -4.71, 37.4], [-4.48, -4.58, 36.18], [-8.66, -4.64, 35.69], [-3.24, -5.7, 35.71], [-6.93, -2.37, 35.45], [-7.2, -4.03, 35.0], [-1.96, -5.18, 34.67], [-2.5, -3.8, 33.74], [-7.4, -4.09, 33.27], [-7.96, -2.73, 32.32], [-2.76, -3.9, 32.06], [-3.03, -5.58, 31.7], [-6.72, -2.22, 31.23], [-1.28, -3.38, 31.31], [-5.47, -3.35, 30.9], [-2.96, -7.16, 48.42], [-7.21, -7.24, 48.88], [-9.85, -8.34, 48.96], [-5.5, -4.98, 48.21], [-5.92, -6.7, 48.03], [-8.45, -7.8, 48.02], [-9.49, -6.61, 47.05], [-6.33, -6.84, 46.33], [-6.89, -5.48, 45.45], [-9.64, -6.65, 45.25], [-9.94, -8.32, 44.83], [-5.63, -4.98, 44.41], [-8.21, -6.04, 44.5], [-4.38, -6.1, 43.99], [-7.97, -5.97, 42.77], [-3.19, -8.8, 42.27], [-6.73, -7.09, 42.28], [-9.43, -6.54, 42.05], [-9.69, -8.21, 41.6], [-5.45, -6.57, 41.23], [-5.99, -5.19, 40.29], [-9.85, -8.26, 39.87], [-10.38, -6.89, 38.94], [-6.15, -5.24, 38.57], [-6.41, -6.91, 38.11], [-9.11, -6.37, 37.89], [-4.67, -4.65, 37.9], [-7.87, -7.49, 37.4], [-3.48, -7.36, 36.18], [-7.67, -7.43, 35.69], [-10.22, -8.48, 35.7], [-5.94, -5.15, 35.44], [-6.21, -6.82, 35.0], [-8.93, -7.99, 34.65], [-9.47, -6.59, 33.76], [-6.45, -6.88, 33.29], [-7.04, -5.54, 32.38], [-9.69, -6.67, 32.05], [-10.08, -8.36, 31.74], [-5.76, -5.04, 31.29], [-8.28, -6.05, 31.33], [-4.43, -6.13, 30.88]], "largest_force_eV_per_A": 0.035}, "notes_on_the_results": {"warnings": ["The slab of Si₃N₄ carries a field, by which its levels are put 0.14 eV higher at the interface than in its middle. The values are less sure for that.", "The comparison with measurements had no search of the whole zone, and took every spin–orbit shift from r²SCAN, so it doesn't test how the edges of Bi₂S₃ are found here."]}, "run_times": ["structure search with the learned potential PET-MAD and D3 (248 atoms): 601 s on 16 vCPUs (Intel Xeon).", "r²SCAN+rVV10 potentials and edges of a bulk crystal in our DFT code, 2 runs (14 to 20 atoms): 7 to 10 s each on 16 vCPUs (AMD EPYC, Intel Xeon).", "HSE06 band edges of a bulk crystal in our DFT code (20 atoms): 10 s on 60 vCPUs (AMD EPYC).", "HSE06 band edges of a bulk crystal in our DFT code (14 atoms): 12 s on 16 vCPUs (AMD EPYC).", "r²SCAN+rVV10 relaxation of a slab in our DFT code, 3 runs (80 to 248 atoms): 63 to 467 s each on 16 vCPUs (AMD EPYC).", "r²SCAN+rVV10 single point of a slab in our DFT code, 3 runs (80 to 248 atoms): 74 to 310 s each on 16 vCPUs (AMD EPYC).", "HSE06 band edges of Bi₂S₃, at listed points and over the zone, in our DFT code (20 atoms): 26 s on 16 vCPUs (AMD EPYC).", "HSE06 band edges of Bi₂S₃ over the zone, without and with spin–orbit coupling, each started from r²SCAN, in our DFT code (20 atoms): 191 s on 16 vCPUs (Intel Xeon).", "HSE06 band edges of Si₃N₄, at listed points and over the zone, in our DFT code (14 atoms): 13 s on 16 vCPUs (Intel Xeon)."]}